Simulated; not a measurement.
{"reaction": "SiH3N(CH3)2 + SiH3N(CH3)2 → SiH2(N(CH3)2)2 + SiH4", "what": "Exchange of ligands in the gas: H on Si changes places with N(CH3)2 on the Si of SiH3N(CH3)2.", "about": "One reaction of two uncharged molecules in the gas. The first is a precursor for atomic layer or chemical vapour deposition, a fragment of one or the product of its earlier exchanges, and the other a co-reactant, etchant, by-product or radical that it may meet. Such reactions run where doses overlap, and are only analogues of those on a surface. The reaction was listed by rule, so the same pair may react faster in another way, and its molecules may never have been made. Each is taken as a monomer, though some, such as BH3 and many of Al's, dimerise. Formulas show which atoms are joined, and no multiple bonds.", "method": {"program": "PySCF 2.15.1, in Gaussian basis sets with density fitting. Elements beyond Kr have scalar-relativistic core potentials, and lighter ones no relativity.", "search": "The learned potential OrbMol-v2 searched each molecule's shapes, conformers and spins. It sought the path from random guesses with the bonds half made, and by drawing the free molecules together, and followed each saddle down on both sides. Isomers of one complex are taken to interconvert freely.", "structures": "The lowest few forms of each molecule and the lowest path's saddles were relaxed in ωB97X-D3(BJ), in def2-TZVP with def2-SVP on C and H. So were that path's intermediates, and the reactants' complex and the deepest one where the potential binds them by over 34 kJ/mol, in one whole spin. That functional also gave the harmonic vibrations (by finite differences), the dipoles, the Mayer bond orders and the Hirshfeld charges, whose free atoms are spherical, spin-restricted Hartree–Fock ones.", "energies": "Single points on those structures in def2-TZVPD, with no counterpoise correction. ωB97M-V is the main method, and each molecule has the spin that is lowest in it. Open shells are unrestricted, and so is a singlet saddle, pair's complex or molecule with a partly filled d shell, where ωB97X-D3(BJ) finds that lower. Those states were tested for stability only in that functional, from which the others start. The d⁰ molecules of Cr, Ru and Os were tested too, unless a doubt says otherwise, but are taken as open shells only where all four functionals prefer that by 8 kJ/mol or more, since exact exchange favours it. Other singlet molecules are restricted and untested. r²SCAN has no exact exchange, and usually puts barriers too low. Spin–orbit coupling is left out, but for the levels of free O, OH and halogen atoms, which are from separate first-order PBE0 runs in our DFT code.", "CCSD(T)": "On restricted Hartree–Fock orbitals with a frozen core, in def2-TZVPP, plus MP2's change on going to def2-QZVPP. It isn't extrapolated to a complete basis. Transition metals' outer s and p shells, and the d shells of Ga to Br and In to I, are correlated in these valence bases with no counterpoise correction, which overbinds their saddles and complexes (by up to 26 kJ/mol, or 39%, in a few tests in MP2).", "thermal_terms": "Ideal gases at 1 bar, of rigid rotors with unscaled harmonic vibrations, each in one conformer. The entropy of modes under about 100 cm⁻¹ is damped by Grimme's formula. All the methods share these terms.", "rates": "Transition-state theory from the free reactants over each saddle, with Eckart's tunnelling. That is in series with their meeting, as hard spheres 5 Å across, and with the products' parting, by detailed balance with such a meeting (or for a single product, with its falling apart at kT/h). They're forward rates, in the limit of high pressure, with any complex in a steady state. An error of 10 kJ/mol changes one eightfold at 300 °C. The shared entropies' error can be tenfold too, and isn't in the spread."}, "known_errors": ["Against measurements on small molecules, ωB97M-V missed three of our five marks. Its reaction enthalpies are off by 7 kJ/mol on average (8%) in 27 cases with no transition metal, which passed, and by 20 (24%) in 14 with one, which missed. Its 16 rates of abstraction are off threefold on average, which passed. Its 12 other rates are off twentyfold, and their changes between like cases by 106%, which missed. The worst are its only two of transition metals: Ti(NMe2)4 with NH3 is ten million times too slow, for no known reason, and Fe(CO)4 with H2, which changes spin, 20,000 times too fast. Its 20 activation energies are off by 7 kJ/mol (42%), which missed. In that order CCSD(T), which lacks that Ti case, is off by 6%, 16%, elevenfold, eightfold and 21%. Four more cases have no calculated rate. Nearly all the rates are of silanes and germanes, and none is of Mo, W, Ru, Rh or Ir, nor of an exchange between centres, a silylation, an addition to an oxo or a transfer of O.", "In 47 random cases with a rate, most of them small, a separate search from other random starts gave one over ten times higher in 1 (2%), by 300,000 times, and over ten times lower in 2.", "DFT refines only the potential's lowest saddle for a stage, unless that fails. "], "molecules": {"SiH3N(CH3)2": {"spin": "singlet", "reacting_bonds": ["Si–H 1.49 Å, order 0.95", "Si–N 1.72 Å, order 1.11"], "charges_e": ["Si +0.34"], "dipole_D": 1.06, "symmetry_number": 1}, "SiH2(N(CH3)2)2": {"spin": "singlet", "reacting_bonds": ["Si–N 1.71 Å, order 1.12"], "charges_e": ["Si +0.38"], "dipole_D": 0.93, "symmetry_number": 2}, "SiH4": {"spin": "singlet", "reacting_bonds": ["Si–H 1.48 Å, order 0.96"], "charges_e": ["Si +0.29"], "dipole_D": 0.0, "symmetry_number": 12}}, "reaction_enthalpy_at_298_K_kJ_mol": {"ωB97M-V": -26.3, "PW6B95-D3(BJ)": -26.4, "PBE0-D3(BJ)": -26.3, "r²SCAN-D4": -26.9, "CCSD(T)": -26.4, "range": "0.6 kJ/mol, 2% of their mean size", "signs": "agree"}, "of_which_zero_point_kJ_mol": -2.1, "reaction_entropy_at_298_K_J_mol_K": -36.1, "ωB97M-V_reaction_free_energy_at_1_bar_kJ_mol": {"100 °C": -12.3, "200 °C": -7.8, "300 °C": -3.2, "400 °C": 1.5}, "paths": [{"whole_spin": "singlet", "tries": 176, "path": "The lowest found. A lower one may exist.", "stages": [{"saddle_between": "the reactants' complex and the products' complex, by descents on the potential, whose saddle is like this one", "imaginary_mode_cm-1": "330i", "enthalpy_over_the_free_reactants_at_298_K_kJ_mol": {"ωB97M-V": 68.6, "PW6B95-D3(BJ)": 64.8, "PBE0-D3(BJ)": 58.3, "r²SCAN-D4": 61.5, "CCSD(T)": 70.1, "range": "11.8 kJ/mol, 18% of their mean size", "signs": "agree"}, "of_which_zero_point_kJ_mol": 9.5, "entropy_at_298_K_J_mol_K": -202.4, "parting": ["Si–H 1.87 Å, order 0.31", "Si–N 1.94 Å, order 0.64"], "forming": ["Si–N 1.85 Å, order 0.73", "Si–H 1.63 Å, order 0.57"], "other_bonds_between_the_two": ["Si–Si 2.83 Å, order 0.14"], "charge_on_the_first_reactants_atoms_e": -0.04, "structure_Å": "C 0.00 0.00 0.00; H -0.05 -1.10 -0.01; H -0.25 0.34 1.02; H 1.03 0.30 -0.21; N -0.91 0.57 -0.98; C -2.29 0.17 -0.72; H -2.40 -0.93 -0.76; H -2.96 0.60 -1.47; H -2.62 0.51 0.28; Si -0.49 1.54 -2.33; H -1.83 1.56 -3.02; H 0.44 1.10 -3.39; H 1.09 1.86 -1.39; C -1.07 3.86 -1.00; H -0.85 4.93 -0.84; H -2.16 3.73 -1.15; H -0.77 3.29 -0.11; N -0.32 3.37 -2.17; C -0.68 4.14 -3.38; H -1.77 4.14 -3.53; H -0.32 5.17 -3.28; H -0.20 3.68 -4.25; Si 1.56 3.39 -1.71; H 2.28 3.03 -2.96; H 1.48 4.91 -1.76; H 2.44 3.30 -0.49"}]}], "rates": {"°C": [100, 200, 300, 400], "log10_rate_constant_cm3_per_molecule_and_s": {"ωB97M-V": [-26.6, -24.5, -23.0, -22.0], "PW6B95-D3(BJ)": [-26.1, -24.0, -22.7, -21.7], "PBE0-D3(BJ)": [-25.2, -23.3, -22.1, -21.2], "r²SCAN-D4": [-25.6, -23.7, -22.4, -21.5], "CCSD(T)": [-26.8, -24.6, -23.2, -22.1], "range": [1.6, 1.3, 1.1, 0.9]}, "ωB97M-V_log10_chance_per_collision": [-16.9, -14.8, -13.4, -12.4], "ωB97M-V_limited_at_300_°C_by": "a saddle", "ωB97M-V_tunnelling_factor_at_the_highest_saddle": [1.1, 1.0, 1.0, 1.0]}, "run_times": ["search over shapes, conformers and spins, with the learned potential OrbMol-v2, 3 runs (5 to 21 atoms): 13 to 109 s each on 4 vCPUs (AMD EPYC, Intel Xeon).", "ωB97X-D3(BJ) relaxations and vibrations, and single points in four functionals, in PySCF, 2 runs (5 to 13 atoms): 24 to 245 s each on 4 vCPUs (AMD EPYC).", "ωB97X-D3(BJ) relaxations and vibrations, and single points in four functionals, in PySCF (21 atoms): 731 s on 8 vCPUs (AMD EPYC).", "search for a reaction's path, with the learned potential OrbMol-v2, 2 runs (26 atoms): 963 to 994 s each on 16 vCPUs (AMD EPYC).", "ωB97X-D3(BJ) saddle search and vibrations, and single points in four functionals, in PySCF (26 atoms): 2,689 s on 8 vCPUs (Intel Xeon).", "CCSD(T) in a triple-zeta basis, and MP2 in that and a quadruple-zeta one, in PySCF, 2 runs (21 to 26 atoms): 2,059 to 7,321 s each on 32 vCPUs (AMD EPYC).", "CCSD(T) in a triple-zeta basis, and MP2 in that and a quadruple-zeta one, in PySCF (13 atoms): 349 s on 8 vCPUs (AMD EPYC).", "CCSD(T) in a triple-zeta basis, and MP2 in that and a quadruple-zeta one, in PySCF (5 atoms): 38 s on 4 vCPUs (AMD EPYC)."]}